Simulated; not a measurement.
{"formula": "Ca3P14", "space_group": "P2_1/c", "property": "elastic stiffness", "method": {"name": "r²SCAN, from the stresses under strains of about 1% with the atoms relaxed, at 0 K", "program": "dft", "known_error": "In our tests of r²SCAN on semiconductors and insulators without moments, the bulk modulus was typically 6% from the measured one (167 crystals), and the shear modulus 4%, mostly too high (57)."}, "notes": ["The constants are the independent ones, in Voigt's notation, with x along a and y in the plane of a and b.", "The remaining notes are on the crystal's structure and ground state.", "The gap in r²SCAN is typically 20 to 30% too narrow, by our tests."], "caution": "Some of these results are doubtful; see the notes after them.", "structure": {"cell": {"a": 6.24, "b": 12.8, "c": 11.751, "beta": 124.45}, "sites": [["Ca", "2a", 0, 0, 0], ["Ca", "4e", 0.3238, 0.1477, 0.4305], ["P", "4e", 0.0352, 0.6388, 0.8701], ["P", "4e", 0.1758, 0.5138, 0.1778], ["P", "4e", 0.2052, 0.2437, 0.1216], ["P", "4e", 0.2089, 0.078, 0.8466], ["P", "4e", 0.415, 0.6867, 0.7318], ["P", "4e", 0.4223, 0.6565, 0.5506], ["P", "4e", 0.4706, 0.5246, 0.808]], "relaxed_in": "r²SCAN", "starting_structure": "a guess, made by putting other elements into another crystal's structure, and relaxing or resizing it with learned potentials"}, "values": {"bulk_modulus_GPa": null, "shear_modulus_GPa": null, "young_modulus_GPa": null, "poisson_ratio": null, "elastically_stable": null, "elastic_constants_GPa": {"C11": 65.5, "C12": 20.5, "C13": 20.2, "C22": 38.1, "C23": 21.6, "C33": 31.2, "C44": 5.6, "C55": 18.8, "C66": 12.2, "C15": -7.0, "C25": 5.2, "C35": 3.0, "C46": 7.9}, "density_g_per_cm3": 2.38}, "ground_state": {"method": "r²SCAN", "program": "dft", "energy_above_hull_meV_per_atom": 40, "magnetic_order": "none"}, "notes_on_the_results": {"notes": ["Hill's mean would give a bulk modulus of 27.6 GPa and a shear modulus of 6.9 GPa. Those may be far off, and don't count as results, since a strain in the proportions ε₄ = 1, ε₆ = −0.7 costs too little to tell whether the crystal is mechanically stable.", "The remaining notes are on the crystal's structure and ground state.", "The crystal's relaxation moved far from the starting structure."]}, "run_times": {"this_property": ["r²SCAN relaxation in a fixed cell for the elastic constants, 9 runs (34 atoms, 36 k-points): from 28 s (5 steps) to 77 s (7 steps) on 16 vCPUs (AMD EPYC), summing to 6.1 min."]}}